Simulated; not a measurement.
{"formula": "Sr2Si2Se5", "space_group": "P2_1/c", "property": "orbital make-up of the electronic states", "method": {"name": "r²SCAN+rVV10, with Löwdin's projections of the states", "program": "our DFT code", "known_error": "In our tests on 61 crystals, our DFT code and VASP agreed within 0.05 eV on a centre and 1 point on a share nine times in ten, but another choice of orbitals often changes a share by 10 to 60% of itself, and typically moves a centre by 0.1 eV, or by 0.3 for an early metal's d and 0.7 for a metal's p."}, "notes": ["Our DFT code projects the states on free atoms' orbitals, made orthogonal by Löwdin's method, and our own script averages over energy, so counts and shares are approximate.", "A shell's centre is the mean energy of the middle 80% of its filled states, over all its element's atoms, and its marks are the means around their 10% and 90% points. Its count includes its share of the bonds, so a formally empty shell has one too.", "Energies are from the valence-band top, and states are counted down to −17 eV. A shell may have gaps between its marks, so its centre is a mean and needn't be a level. Weight in a distant band can pull a mark far out, and the centre too.", "The shares of the highest filled and the lowest empty state are means over any states that are degenerate with them. Those within 0.3 eV can differ, since a flatter band nearby can outweigh that state.", "The rest of the states lies in shells that aren't named, such as most elements' outer s, or in no orbital, as between the atoms. Most metals' empty p shells aren't projected on, so their neighbours' counts and shares take in part of that weight.", "The empty d shell of Sr is projected on for the shares, and not for the counts.", "The d shell of Sr is wide enough to take in part of the neighbours' states, so its weight in the filled states can be too high.", "These states are calculated without spin–orbit coupling, which would split Se 4p.", "The remaining notes are on the crystal's structure and ground state.", "The gap in r²SCAN+rVV10 is typically 20 to 30% too narrow, by our tests."], "structure": {"cell": {"a": 8.367, "b": 12.18, "c": 12.033, "beta": 130.97}, "sites": [["Sr", "4e", 0.0165, 0.1614, 0.4681], ["Sr", "4e", 0.4546, 0.6987, 0.521], ["Si", "4e", 0.161, 0.0507, 0.1583], ["Si", "4e", 0.49, 0.0174, 0.6911], ["Se", "4e", 0.0735, 0.2001, 0.2193], ["Se", "4e", 0.0937, 0.0845, 0.9386], ["Se", "4e", 0.2602, 0.5557, 0.9646], ["Se", "4e", 0.3311, 0.5086, 0.2872], ["Se", "4e", 0.4732, 0.7055, 0.7935]], "relaxed_in": "r²SCAN+rVV10", "starting_structure": "a guess, made by putting other elements into another crystal's structure, and relaxing or resizing it with learned potentials"}, "values": {"filled_shells": {"Si 3p": {"electrons_per_atom": 2.4, "centre_eV": null, "lower_mark_eV": null, "upper_mark_eV": -1.7}, "Se 4p": {"electrons_per_atom": 4.8, "centre_eV": -2.11, "lower_mark_eV": -4.8, "upper_mark_eV": -0.6}}, "shares_within_0.3_eV_of_the_valence_band_top_percent": {"Se 4p": 89, "Sr 4d": 5, "Si 3p": 3, "the rest": 3}, "shares_within_0.3_eV_of_the_conduction_band_bottom_percent": {"Si 3p": 32, "Se 4p": 26, "Sr 4d": 12, "the rest": 31}, "shares_of_the_highest_filled_state_percent": {"Se 4p": 92, "Sr 4d": 5, "Si 3p": 1, "the rest": 2}, "shares_of_the_lowest_empty_state_percent": {"Si 3p": 44, "Se 4p": 20, "Sr 4d": 13, "the rest": 23}}, "ground_state": {"method": "r²SCAN+rVV10", "program": "our DFT code", "energy_above_hull_meV_per_atom": 0, "magnetic_order": "none"}, "notes_on_the_results": {"notes": ["Part of Si 3p lies far down, among the s bands, which pull its lower mark down to −12.7 eV, and can pull its centre too, which comes out at −5.21 eV, so neither is given as a value."]}, "run_times": {"this_property": ["Our DFT code, r²SCAN+rVV10 single point with density of states, 2 runs (36 atoms, 3×3×3 k-mesh, 210-point k-mesh for the density of states): 2.9 to 3.2 min each on 16 vCPUs (AMD EPYC).", "Of these, the runs added for the analysis of the shells (methods run: r²SCAN+rVV10) used 46 vCPU-minutes.", "Of these, the runs added for the analysis of the band edges (methods run: r²SCAN+rVV10) used 51 vCPU-minutes.", "A calculation may also rest on runs that weren't added for it."]}}